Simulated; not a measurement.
{"material": "I4₁/amd YSi₂(103) on R-3m SrCN₂(01-12)", "family": "metals on semiconductors and insulators", "design": {"substrate": "SrCN2", "film": "YSi2", "fit": 1}, "method": "One abrupt interface between two stoichiometric slabs in vacuum, at 0 K, with the film strained to the substrate. Indices are on the axes of each space group's standard setting. Each crystal was relaxed beforehand in r²SCAN+rVV10 in VASP. The learned potential PET-MAD ranked its faces and endings, and with D3 chose the arrangement, and but for magnetic metals and some other magnets set the film's thinning and inner displacements and each slab's far face, which DFT holds as they are. r²SCAN+rVV10 in our DFT code (PAW, 480 eV, dipole correction) relaxed up to 6 Å on each side of the interface, and the same atoms of each slab alone, for up to three pairs of endings. The values are those of the pair with the highest work of separation less the cost of its two cuts, which is the potential's less what the bare slabs gain in DFT. Band edges are those of the unstrained bulk crystals in HSE06, plus any spin–orbit shift from r²SCAN in VASP, lined up by the atoms' potentials in each slab's middle, and followed to the interface along any field there.", "check_against_measurements": {"summary": "The barriers were compared with published measurements on 249 pairs, whatever face was measured and with a pair's two barriers related by its measured gap, and were 0.45 eV off for electrons and 0.53 for holes (root mean square), with the largest misses on wide gaps. Their differences between two substrates under one metal beat predicting none, though for electrons only narrowly without the gaps of over 5 eV, but those between two metals on one substrate didn't: they were 0.44 eV off against 0.38, though 70% of those measured at 0.2 eV or more had the right sign. The works were compared with those of 62 pairs, mostly from liquid drops on ceramics or glass and then raised by 28% (the median by which the solid metals' calculated surface energies exceed their liquids' measured surface tensions), and were 0.76 J/m² too high on average, most of all on nitrides, SiC and diamond, and their differences were worse than predicting none (1.04 against 0.54 J/m²). The dipole is unchecked. Where two metals' barriers were calculated to differ by 0.65 eV or more, the measured difference was typically a third of that, so a ranking of metals is the calculation's, and may not hold in real contacts. The 25 electron barriers that were calculated at 0.6 eV or less, with 1.5 eV or more for holes, were 0.5 eV too low on average. About a fifth of the library was added after this comparison: most of its magnets, ordered alloys and semimetals, every crystal of over 24 atoms, and those with Pr, Nd or a noble gas. Eleven electron barriers with those metals, seven of them Cr's, were then 0.77 eV off, or 0.43 without Cr on BN, which was 2.2 eV too low. Three more were stopped unfinished.", "properties": {"electron barrier": {"bar": "missed, with an error in a change of substrate of 0.63 eV, against a bar of 0.40 and 1.31 for predicting no change", "least_change_taken_as_resolved": "0.65 eV"}, "hole barrier": {"bar": "missed, with an error in a change of substrate of 0.80 eV, against a bar of 0.40 and 1.71 for predicting no change", "least_change_taken_as_resolved": "0.8 eV"}}, "failed": {"a barrier's change between two metals on one substrate": "an error of 0.44 eV, against a bar of 0.40 and 0.38 for predicting no change", "work of separation": "an error in a change of 1.04 J/m², against a bar of 0.45 and 0.54 for predicting no change"}}, "known_limit": "Against measurements of liquid metals on crystals with a gap, this method's works of separation did worse than predicting no change. They are those of ideal, clean faces, and can be many times the measured ones, above all on diamond, SiC and nitrides. Our DFT code often warns that a k-mesh, which is shifted off Γ, lacks the crystal's symmetry. For 107 bulk crystals with that warning, the HSE06 gaps were within 0.1 eV of VASP's. Its effect on the slabs is untested.", "warnings": ["Nothing tests how far the two crystals would react in time, or whether this interface could be grown. Other faces, endings or oxygen contents can give very different values."], "substrate": {"formula": "SrCN2", "space_group": "R-3m", "lattice_lengths_A": [3.952, 3.952, 15.122], "face": "(01-12)", "cells_in_the_ending": 1, "outer_planes_before_relaxing": "N, SrC at 0.5 Å, N at 1.0 Å", "on_the_relaxed_bare_face": "each element's outermost atom lies at a depth of 0.0 Å for N, 0.4 Å for C and 0.4 Å for Sr", "hse06_gap_eV": 4.41, "r2scan_rvv10_gap_without_spin_orbit_coupling_eV": 3.46, "spin_orbit_coupling_included": true, "bare_ionisation_energy_eV": 5.08, "bare_electron_affinity_eV": 0.68}, "film": {"formula": "YSi2", "space_group": "I4_1/amd", "lattice_lengths_A": [3.953, 3.953, 14.593], "face": "(103)", "cells_in_the_ending": 1, "outer_planes_before_relaxing": "Si, YSi at 0.8 Å, YSi at 1.6 Å, Si at 2.3 Å", "on_the_relaxed_bare_face": "each element's outermost atom lies at a depth of 0.0 Å for Si and 0.9 Å for Y", "note": "The lattice lengths are the unstrained crystal's, and the bare levels the strained film's.", "bare_work_function_eV": 4.33}, "fit": "3 cells of YSi₂(103) on 5 of SrCN₂(01-12), with [31-1] along [4-3-11], in 109.3 Å² and 192 atoms; the film is strained by +2.2% and −4.1% in the plane and +1.4% along its normal", "values": {"electron_barrier_eV": 2.1, "hole_barrier_eV": 2.31, "work_of_separation_J_per_m2": 0.57, "shortest_distance_across_A": 1.98, "interface_dipole_eV": 1.55}, "standard_errors": {}, "definitions": {"electron_barrier_eV": "The substrate's conduction edge less the Fermi level.", "hole_barrier_eV": "The Fermi level less the substrate's valence edge.", "work_of_separation_J_per_m2": "The energy to part the interface into two relaxed slabs, with the film still strained.", "shortest_distance_across_A": "The shortest distance between an atom of the substrate and one of the film.", "interface_dipole_eV": "How far joining raises the film's levels against the substrate's, from where a common vacuum level puts them."}, "search": ["the learned potential PET-MAD, with D3's dispersion, relaxed 32 placings, and has a work of separation of 0.65 J/m² for this one", "SrCN₂ ends, before relaxing and in one cell of its face, in N, SrC at 0.5 Å, N at 1.0 Å", "YSi₂ ends, before relaxing and in one cell of its face, in Si, YSi at 0.8 Å, YSi at 1.6 Å, Si at 2.3 Å"], "other_endings": [], "bonding": "shortest distance across 1.98 Å (Si–N, the film's atom first); contacts within 1.17 times their covalent radii and 0.7 Å of both atoms' shortest: Si–N 0.9 per nm² at 1.98 Å, Y–N 1.8 per nm² at 2.37–2.47 Å, Si–Sr 2.7 per nm² at 3.13–3.36 Å, Y–Sr 0.9 per nm² at 3.87 Å", "structure": {"cell_A": [[-7.904, 5.533, 0.0], [-3.952, -11.066, 0.0], [0.0, 0.0, 43.2]], "symbols": "N Sr C N N Sr C N N Sr C N N Sr C N N Sr C N N Sr C N N Sr C N N Sr C N N Sr C N N Sr C N N Sr C N N Sr C N N Sr C N N Sr C N N Sr C N N Sr C N N Sr C N N Sr C N N Sr C N N Sr C N N Sr C N N Sr C N N Sr C N N Sr C N N Sr C N N Sr C N N Sr C N N Sr C N N Sr C N N Sr C N Si Si Y Y Si Si Si Si Y Y Si Si Si Si Y Y Si Si Si Si Y Y Si Si Si Si Y Y Si Si Si Si Y Y Si Si Si Si Y Y Si Si Si Si Y Y Si Si Si Si Y Y Si Si Si Si Y Y Si Si Si Si Y Y Si Si Si Si Y Y Si Si", "substrate_atoms": 120, "positions_from_the_learned_potential_A": [[-3.95, -3.23, 6.64], [-5.93, -1.69, 7.04], [-7.9, -4.4, 6.99], [-7.9, -5.58, 7.38], [-5.93, -1.78, 9.6], [-7.9, -0.14, 10.04], [-5.93, -2.91, 10.08], [-5.93, -4.04, 10.56], [-3.95, -0.35, 12.67], [-5.93, -4.23, 13.18], [-7.9, -1.47, 13.18], [-7.9, -2.59, 13.69], [-5.93, -4.47, 15.79], [-7.9, -2.82, 16.3], [-5.93, -0.06, 16.3], [-5.93, -1.18, 16.81], [-3.95, -3.01, 18.98], [-5.93, -1.34, 19.37], [-7.89, -4.11, 19.39], [-7.89, -5.25, 19.86], [-5.95, -1.46, 22.1], [-7.81, -5.47, 22.37], [-5.91, -2.57, 22.55], [-5.88, -3.71, 23.05], [-3.95, 2.3, 6.64], [-5.93, 3.84, 7.04], [-7.9, 1.14, 6.99], [-7.9, -0.04, 7.38], [-5.93, 3.76, 9.6], [-7.9, 5.4, 10.04], [-5.93, 2.62, 10.08], [-5.93, 1.5, 10.56], [-7.9, -5.88, 12.67], [-5.93, 1.3, 13.18], [-7.9, 4.07, 13.18], [-7.9, 2.94, 13.69], [-5.93, 1.07, 15.79], [-7.9, 2.71, 16.3], [-9.88, -5.59, 16.3], [-9.88, -6.71, 16.81], [-3.96, 2.58, 18.93], [-9.91, -6.85, 19.36], [-7.92, 1.39, 19.47], [-7.9, 0.27, 19.99], [-5.91, 4.07, 21.95], [-8.03, 0.19, 22.53], [-6.17, 3.07, 22.61], [-6.42, 2.06, 23.27], [-7.9, 2.3, 6.64], [-1.97, -1.69, 7.04], [-3.95, -4.4, 6.99], [-3.95, -5.58, 7.38], [-1.98, -1.78, 9.6], [-3.95, -0.14, 10.04], [-1.98, -2.91, 10.08], [-1.98, -4.04, 10.56], [-7.9, 5.19, 12.67], [-1.98, -4.23, 13.18], [-3.95, -1.47, 13.18], [-3.95, -2.59, 13.69], [-1.98, -4.47, 15.79], [-3.95, -2.82, 16.3], [-1.98, -0.06, 16.3], [-1.98, -1.18, 16.81], [-7.93, 2.52, 18.97], [-1.99, -1.32, 19.44], [-3.92, -4.13, 19.47], [-3.92, -5.27, 19.96], [-2.1, -1.37, 22.09], [-3.9, -5.46, 22.55], [-2.08, -2.58, 22.33], [-2.06, -3.79, 22.51], [-3.95, -8.76, 6.64], [-5.93, -7.22, 7.04], [-3.95, 1.14, 6.99], [-3.95, -0.04, 7.38], [-5.93, -7.31, 9.6], [-7.9, -5.67, 10.04], [-5.93, -8.44, 10.08], [-5.93, -9.57, 10.56], [-3.95, -5.88, 12.67], [-1.98, 1.3, 13.18], [-7.9, -7.0, 13.18], [-7.9, -8.12, 13.69], [-1.98, 1.07, 15.79], [-3.95, 2.71, 16.3], [-5.93, -5.59, 16.3], [-5.93, -6.71, 16.81], [-3.94, -8.56, 18.95], [-5.89, -6.89, 19.38], [-3.99, 1.44, 19.4], [-4.02, 0.31, 19.89], [-5.85, -6.97, 22.0], [-3.98, 0.33, 22.44], [-5.87, -8.16, 22.34], [-5.92, -9.34, 22.67], [-7.9, -3.23, 6.64], [-9.88, -1.69, 7.04], [-3.95, -9.93, 6.99], [-7.9, 5.49, 7.38], [-9.88, -1.78, 9.6], [-3.95, -5.67, 10.04], [-9.88, -2.91, 10.08], [-9.88, -4.04, 10.56], [-7.9, -0.35, 12.67], [-9.88, -4.23, 13.18], [-3.95, -7.0, 13.18], [-3.95, -8.12, 13.69], [-9.88, -4.47, 15.79], [-3.95, -8.36, 16.3], [-9.88, -0.06, 16.3], [-9.88, -1.18, 16.81], [-7.9, -2.98, 18.93], [-9.88, -1.39, 19.43], [-3.94, -9.66, 19.5], [-3.93, -10.76, 20.04], [-9.8, -1.82, 22.3], [-4.03, -10.94, 22.64], [-9.73, -2.88, 22.89], [-9.66, -3.99, 23.46], [-3.6, 1.17, 36.56], [-7.3, 2.89, 36.05], [-2.33, -1.45, 35.73], [-5.94, 0.06, 35.08], [-8.81, 1.36, 35.13], [-3.24, 1.06, 34.3], [-1.18, 0.18, 33.52], [-4.84, 1.79, 32.77], [-7.69, 3.03, 32.77], [-3.5, -0.93, 31.95], [-6.36, 0.28, 31.97], [-0.79, 0.08, 31.25], [-8.0, 1.04, 30.48], [-2.41, 0.83, 29.72], [-5.3, 2.05, 29.72], [-1.08, -1.91, 28.9], [-3.93, -0.71, 28.97], [-7.59, 0.93, 28.18], [-5.53, 0.04, 27.46], [-7.8, 5.27, 26.52], [-2.87, 1.03, 26.63], [-6.36, 2.4, 25.58], [-1.49, -1.74, 25.65], [-5.19, -0.35, 25.25], [-4.92, -2.52, 36.56], [-8.62, -0.8, 36.05], [-3.64, -5.14, 35.73], [-7.26, -3.62, 35.08], [-10.13, -2.33, 35.13], [-4.56, -2.63, 34.3], [-2.49, -3.51, 33.52], [-6.15, -1.9, 32.77], [-9.0, -0.66, 32.77], [-4.82, -4.61, 31.95], [-7.68, -3.4, 31.97], [-2.11, -3.61, 31.25], [-9.31, -2.65, 30.48], [-3.73, -2.9, 29.74], [-6.6, -1.68, 29.74], [-2.4, -5.61, 28.93], [-5.29, -4.4, 28.96], [-8.9, -2.85, 28.22], [-6.86, -3.7, 27.37], [-9.09, 1.6, 26.51], [-4.12, -2.74, 26.72], [-7.77, -1.23, 26.14], [-2.71, -5.51, 25.68], [-6.34, -3.74, 24.95], [-6.24, -6.21, 36.56], [-9.93, -4.49, 36.05], [-4.96, -8.83, 35.73], [-8.57, -7.31, 35.08], [-7.49, 5.05, 35.13], [-5.88, -6.32, 34.3], [-3.81, -7.2, 33.52], [-7.47, -5.58, 32.77], [-10.32, -4.35, 32.77], [-6.14, -8.3, 31.95], [-9.0, -7.09, 31.97], [-3.42, -7.3, 31.25], [-10.63, -6.34, 30.48], [-5.05, -6.58, 29.72], [-7.93, -5.36, 29.74], [-3.72, -9.3, 28.95], [-6.62, -8.05, 28.91], [-10.23, -6.46, 28.17], [-8.21, -7.31, 27.34], [-10.5, -2.13, 26.65], [-5.49, -6.28, 26.64], [-9.11, -4.66, 25.68], [-4.21, -9.11, 25.8], [-7.72, -7.42, 25.12]], "relaxed_positions_A": [[-3.95, -3.23, 6.64], [-5.93, -1.69, 7.04], [-7.9, -4.4, 6.99], [-7.9, -5.58, 7.38], [-5.93, -1.78, 9.6], [-7.9, -0.14, 10.04], [-5.93, -2.91, 10.08], [-5.93, -4.04, 10.56], [-3.95, -0.35, 12.67], [-5.93, -4.23, 13.18], [-7.9, -1.47, 13.18], [-7.9, -2.59, 13.69], [-5.93, -4.47, 15.79], [-7.9, -2.82, 16.3], [-5.93, -0.06, 16.3], [-5.93, -1.18, 16.81], [-3.94, -3.06, 18.92], [-5.92, -1.4, 19.37], [-7.89, -4.16, 19.37], [-7.88, -5.29, 19.85], [-5.92, -1.52, 21.97], [-7.81, -5.51, 22.4], [-5.87, -2.62, 22.47], [-5.85, -3.74, 23.02], [-3.95, 2.3, 6.64], [-5.93, 3.84, 7.04], [-7.9, 1.14, 6.99], [-7.9, -0.04, 7.38], [-5.93, 3.76, 9.6], [-7.9, 5.4, 10.04], [-5.93, 2.62, 10.08], [-5.93, 1.5, 10.56], [-7.9, -5.88, 12.67], [-5.93, 1.3, 13.18], [-7.9, 4.07, 13.18], [-7.9, 2.94, 13.69], [-5.93, 1.07, 15.79], [-7.9, 2.71, 16.3], [-9.88, -5.59, 16.3], [-9.88, -6.71, 16.81], [-3.94, 2.53, 18.89], [-9.89, -6.91, 19.37], [-7.9, 1.35, 19.43], [-7.89, 0.23, 19.94], [-5.9, 4.0, 21.92], [-7.99, 0.1, 22.51], [-6.18, 3.01, 22.57], [-6.45, 2.01, 23.24], [-7.9, 2.3, 6.64], [-1.97, -1.69, 7.04], [-3.95, -4.4, 6.99], [-3.95, -5.58, 7.38], [-1.98, -1.78, 9.6], [-3.95, -0.14, 10.04], [-1.98, -2.91, 10.08], [-1.98, -4.04, 10.56], [-7.9, 5.19, 12.67], [-1.98, -4.23, 13.18], [-3.95, -1.47, 13.18], [-3.95, -2.59, 13.69], [-1.98, -4.47, 15.79], [-3.95, -2.82, 16.3], [-1.98, -0.06, 16.3], [-1.98, -1.18, 16.81], [-7.91, 2.47, 18.93], [-1.98, -1.37, 19.44], [-3.92, -4.18, 19.42], [-3.91, -5.31, 19.91], [-2.1, -1.43, 22.04], [-3.88, -5.49, 22.55], [-2.06, -2.65, 22.21], [-2.01, -3.86, 22.35], [-3.95, -8.76, 6.64], [-5.93, -7.22, 7.04], [-3.95, 1.14, 6.99], [-3.95, -0.04, 7.38], [-5.93, -7.31, 9.6], [-7.9, -5.67, 10.04], [-5.93, -8.44, 10.08], [-5.93, -9.57, 10.56], [-3.95, -5.88, 12.67], [-1.98, 1.3, 13.18], [-7.9, -7.0, 13.18], [-7.9, -8.12, 13.69], [-1.98, 1.07, 15.79], [-3.95, 2.71, 16.3], [-5.93, -5.59, 16.3], [-5.93, -6.71, 16.81], [-3.93, -8.6, 18.91], [-5.88, -6.94, 19.38], [-3.98, 1.4, 19.37], [-4.03, 0.26, 19.85], [-5.83, -6.98, 21.97], [-3.97, 0.28, 22.44], [-5.85, -8.19, 22.2], [-5.88, -9.39, 22.39], [-7.9, -3.23, 6.64], [-9.88, -1.69, 7.04], [-3.95, -9.93, 6.99], [-7.9, 5.49, 7.38], [-9.88, -1.78, 9.6], [-3.95, -5.67, 10.04], [-9.88, -2.91, 10.08], [-9.88, -4.04, 10.56], [-7.9, -0.35, 12.67], [-9.88, -4.23, 13.18], [-3.95, -7.0, 13.18], [-3.95, -8.12, 13.69], [-9.88, -4.47, 15.79], [-3.95, -8.36, 16.3], [-9.88, -0.06, 16.3], [-9.88, -1.18, 16.81], [-7.9, -3.03, 18.89], [-9.87, -1.44, 19.46], [-3.92, -9.71, 19.45], [-3.91, -10.82, 19.98], [-9.81, -1.87, 22.18], [-4.01, -11.0, 22.64], [-9.76, -2.94, 22.78], [-9.71, -4.03, 23.37], [-3.63, 1.03, 36.49], [-7.32, 2.75, 35.98], [-2.35, -1.59, 35.66], [-5.96, -0.07, 35.01], [-8.83, 1.23, 35.06], [-3.26, 0.92, 34.23], [-1.2, 0.05, 33.45], [-4.86, 1.66, 32.7], [-7.71, 2.89, 32.7], [-3.53, -1.06, 31.88], [-6.38, 0.15, 31.9], [-0.81, -0.05, 31.18], [-8.02, 0.9, 30.4], [-2.43, 0.71, 29.62], [-5.33, 1.91, 29.67], [-1.13, -2.02, 28.85], [-3.99, -0.8, 28.89], [-7.69, 0.86, 28.09], [-5.61, -0.04, 27.4], [-7.87, 5.18, 26.32], [-2.93, 0.92, 26.61], [-6.44, 2.33, 25.58], [-1.62, -1.82, 25.59], [-5.27, -0.44, 25.19], [-4.94, -2.66, 36.49], [-8.64, -0.94, 35.98], [-3.67, -5.28, 35.66], [-7.28, -3.76, 35.01], [-10.15, -2.46, 35.06], [-4.58, -2.77, 34.23], [-2.51, -3.64, 33.45], [-6.18, -2.03, 32.7], [-9.03, -0.8, 32.7], [-4.84, -4.75, 31.88], [-7.7, -3.54, 31.9], [-2.13, -3.74, 31.18], [-9.33, -2.78, 30.4], [-3.75, -3.01, 29.64], [-6.65, -1.8, 29.69], [-2.43, -5.74, 28.88], [-5.34, -4.48, 28.88], [-9.0, -2.93, 28.13], [-6.93, -3.77, 27.3], [-9.17, 1.51, 26.38], [-4.18, -2.81, 26.68], [-7.85, -1.3, 26.11], [-2.85, -5.57, 25.65], [-6.43, -3.76, 24.91], [-6.26, -6.34, 36.49], [-9.96, -4.62, 35.98], [-4.98, -8.96, 35.66], [-8.6, -7.45, 35.01], [-7.51, 4.92, 35.06], [-5.9, -6.46, 34.23], [-3.83, -7.33, 33.45], [-7.49, -5.72, 32.7], [-10.34, -4.49, 32.7], [-6.16, -8.44, 31.88], [-9.02, -7.23, 31.9], [-3.44, -7.43, 31.18], [-10.65, -6.47, 30.4], [-5.09, -6.69, 29.62], [-7.97, -5.48, 29.67], [-3.78, -9.4, 28.89], [-6.68, -8.14, 28.83], [-10.34, -6.53, 28.06], [-8.29, -7.39, 27.3], [-10.56, -2.23, 26.49], [-5.57, -6.39, 26.59], [-9.15, -4.76, 25.66], [-4.32, -9.16, 25.72], [-7.8, -7.53, 25.08]], "largest_force_eV_per_A": 0.124}, "run_times": ["structure search with the learned potential PET-MAD and D3 (192 atoms): 610 s on 16 vCPUs (Intel Xeon).", "r²SCAN+rVV10 potentials and edges of a bulk crystal in our DFT code (4 atoms): 8 s on 16 vCPUs (AMD EPYC).", "HSE06 band edges of a bulk crystal in our DFT code (4 atoms): 6 s on 16 vCPUs (AMD EPYC).", "r²SCAN+rVV10 relaxation of a slab in our DFT code, 3 runs (72 to 192 atoms): 48 to 642 s each on 16 vCPUs (AMD EPYC).", "r²SCAN+rVV10 single point of a slab in our DFT code (192 atoms): 657 s on 60 vCPUs (Intel Xeon).", "r²SCAN+rVV10 single point of a slab in our DFT code, 2 runs (72 to 120 atoms): 87 to 119 s each on 16 vCPUs (AMD EPYC)."]}